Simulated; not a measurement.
{"formula": "Ba3Ca3Cr2N8", "space_group": "P2_12_12_1", "property": "orbital make-up of the electronic states", "method": {"name": "r²SCAN, with Löwdin's projections of the states", "program": "our DFT code", "known_error": "In our tests on 61 crystals, our DFT code and VASP agreed within 0.05 eV on a centre and 1 point on a share nine times in ten, but another choice of orbitals often changes a share by 10 to 60% of itself, and typically moves a centre by 0.1 eV, or by 0.3 for an early metal's d and 0.7 for a metal's p."}, "notes": ["Our DFT code projects the states on free atoms' orbitals, made orthogonal by Löwdin's method, and our own script averages over energy, so counts and shares are approximate.", "A shell's centre is the mean energy of the middle 80% of its filled states, over all its element's atoms, and its marks are the means around their 10% and 90% points. Its count includes its share of the bonds, so a formally empty shell has one too.", "What a shell has below the lowest energy that is counted, as in the 2s bands of N, O and F, is left out, so its count can be short.", "Energies are from the valence-band top, and states are counted down to −12 eV, or −17 for Ba 5p. A shell may have gaps between its marks, so its centre is a mean and needn't be a level. Weight in a distant band can pull a mark far out, and the centre too.", "The shares of the highest filled and the lowest empty state are means over any states that are degenerate with them. Those within 0.3 eV can differ, since a flatter band nearby can outweigh that state.", "The rest of the states lies in shells that aren't named, such as most elements' outer s, or in no orbital, as between the atoms. Most metals' empty p shells aren't projected on, so their neighbours' counts and shares take in part of that weight.", "The empty d shells of Ba and Ca are projected on for the shares, and not for the counts.", "The d shells of Ba and Ca are wide enough to take in part of the neighbours' states, so their weight in the filled states can be too high.", "These states are calculated without spin–orbit coupling, which would split Ba 5p.", "The remaining notes are on the crystal's structure and ground state.", "The gap in r²SCAN is typically 20 to 30% too narrow, by our tests."], "values": {"filled_shells": {"Ba 5p": {"electrons_per_atom": 5.9, "centre_eV": -11.8, "lower_mark_eV": -13.6, "upper_mark_eV": -10.3}, "Cr 3d": {"electrons_per_atom": 4.4, "centre_eV": -3.08, "lower_mark_eV": -4.4, "upper_mark_eV": -2.6}, "N 2p": {"electrons_per_atom": 4.4, "centre_eV": -1.84, "lower_mark_eV": -3.3, "upper_mark_eV": -0.3}}, "shares_within_0.3_eV_of_the_valence_band_top_percent": {"N 2p": 86, "Ba 5d": 5, "Ca 3d": 4, "Cr 3d": 1, "the rest": 4}, "shares_within_0.3_eV_of_the_conduction_band_bottom_percent": {"Cr 3d": 44, "N 2p": 19, "Ba 5d": 16, "Ca 3d": 13, "the rest": 9}, "shares_of_the_highest_filled_state_percent": {"N 2p": 91, "Ca 3d": 3, "Ba 5d": 3, "the rest": 3}, "shares_of_the_lowest_empty_state_percent": {"Cr 3d": 44, "N 2p": 18, "Ca 3d": 18, "Ba 5d": 11, "the rest": 9}}, "structure": {"cell": {"a": 9.392, "b": 10.01, "c": 11.464}, "sites": [["Ba", "4a", 0.0678, 0.0057, 0.3664], ["Ba", "4a", 0.0711, 0.5142, 0.6288], ["Ba", "4a", 0.1211, 0.7221, 0.8952], ["Ca", "4a", 0.1436, 0.2101, 0.1153], ["Ca", "4a", 0.2099, 0.6257, 0.3561], ["Ca", "4a", 0.2194, 0.1292, 0.6484], ["Cr", "4a", 0.036, 0.8447, 0.6275], ["Cr", "4a", 0.0433, 0.3453, 0.3598], ["N", "4a", 0.0541, 0.9791, 0.0852], ["N", "4a", 0.0693, 0.4643, 0.9357], ["N", "4a", 0.0712, 0.7414, 0.2165], ["N", "4a", 0.0761, 0.2418, 0.7912], ["N", "4a", 0.1229, 0.2565, 0.4729], ["N", "4a", 0.125, 0.7537, 0.5208], ["N", "4a", 0.165, 0.9121, 0.7209], ["N", "4a", 0.1726, 0.4018, 0.2629]], "relaxed_in": "r²SCAN", "starting_structure": "a guess, made by putting other elements into another crystal's structure, and relaxing or resizing it with learned potentials"}, "ground_state": {"method": "r²SCAN", "program": "our DFT code", "energy_above_hull_meV_per_atom": 0, "magnetic_order": "none"}, "notes_on_the_results": {"notes": ["The highest energy at which Ba 5p holds most of the states is −10.26 eV, and the next band begins 6.50 eV above that."]}, "run_times": {"this_property": ["Our DFT code, r²SCAN single point with density of states, 2 runs (64 atoms, 3×3×3 k-mesh, 180-point k-mesh for the density of states): 7.3 to 8.8 min each on 16 vCPUs (AMD EPYC).", "Of these, the runs added for the analysis of the shells (methods run: r²SCAN) used 1.9 vCPU-hours.", "Of these, the runs added for the analysis of the band edges (methods run: r²SCAN) used 2.3 vCPU-hours.", "A calculation may also rest on runs that weren't added for it."]}}